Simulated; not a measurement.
{"series": "Adsorption of single atoms on GaAs(110), with one OH on each top Ga and one H on each top As", "what_changes": "the element", "about": "These values are gathered from the members' own records, and the series may have further members that aren't given here. A pair of members is compared in the methods that have both. The methods disagree on it if two put it in opposite orders, each by more than any stated margin, and it's otherwise too close to tell if one is within that margin. Signs are counted likewise. A percentage is null where the mean size is within the margin. Agreement between methods doesn't show that they're right.", "quantities": [{"quantity": "adsorption energy, in eV", "methods_and_checks": ["Plane-wave PAW DFT, with one adsorbate in a periodic slab's cell. A learned potential proposed the poses, r²SCAN+rVV10 relaxed the best, and the other functionals took its lowest structure, which they relaxed again on metals and left as it was elsewhere, so another form may be lower in them. Each value is for the lowest structure found in which the adsorbate stays whole, counted from the clean slab and the free adsorbate, and is negative for binding. A member that reacted in every start, or in effect in its lowest structure, is missing. Reactions weren't searched for and no barrier was calculated, so a member with no remark on a lower product may be only metastable too. Members can also differ in their cell, as each one's coverage shows, and unlike surfaces in their slab's thickness and in how fully they're ended."], "members": [{"member": "H", "note": "0.7 per nm²; H bonded to the surface's As at 1.50 Å, with 1 As–Ga bond of the slab opened; counted from a metastable form of the clean slab; the search also met a lower product of a reaction, at -1.53 eV in r²SCAN+rVV10; its class is unchecked against measurements", "r²SCAN+rVV10": -0.79, "rev-vdW-DF2": -0.9, "RPBE-D3": -0.73, "HSE06-D3": -0.56, "ωB97M-V": -0.52}, {"member": "N", "note": "0.7 per nm²; N bonded to the surface's As at 1.81 Å, with 2 As–Ga bonds of the slab opened, reaching below the outermost atoms; counted from a metastable form of the clean slab; the search also met a lower product of a reaction, at -3.87 eV in r²SCAN+rVV10; its class is unchecked against measurements", "r²SCAN+rVV10": -3.15, "rev-vdW-DF2": -3.57, "RPBE-D3": -3.28, "HSE06-D3": -3.01, "ωB97M-V": -3.0}, {"member": "O", "note": "0.7 per nm²; O bonded to the surface's As at 1.75 Å, with 1 As–Ga bond of the slab opened; counted from a metastable form of the clean slab; the search also met a lower product of a reaction, at -5.19 eV in r²SCAN+rVV10; its class is unchecked against measurements", "r²SCAN+rVV10": -4.43, "rev-vdW-DF2": -4.58, "RPBE-D3": -4.16, "HSE06-D3": -4.17, "ωB97M-V": -4.31}, {"member": "F", "note": "0.7 per nm²; F bonded to the surface's Ga at 1.81 Å, hydrogen-bonded, with 1 As–Ga bond of the slab opened; counted from a metastable form of the clean slab; on a denser k-mesh than usual; this state may have a partly filled band, so its energy may depend more than usual on the coverage; the search also met a lower product of a reaction, at -3.66 eV in r²SCAN+rVV10; its class is unchecked against measurements; its own record has a doubt", "r²SCAN+rVV10": -3.05, "rev-vdW-DF2": -3.49, "RPBE-D3": -3.13}, {"member": "Cl", "note": "0.7 per nm²; Cl bonded to the surface's Ga at 2.19 Å, with 1 As–Ga bond of the slab opened; counted from another form of the clean slab, 0.24 eV below its first in r²SCAN+rVV10; counted from a metastable form of the clean slab; its class is unchecked against measurements", "r²SCAN+rVV10": -2.53, "rev-vdW-DF2": -2.56, "RPBE-D3": -2.4, "HSE06-D3": -2.44, "ωB97M-V": -2.25}], "agreement": {"margin": 0.05, "all methods": {"on_each_member's_sign": {"agree": 5, "disagree": 0}, "on_each_pair's_order": {"agree": 10, "disagree": 0}}, "rev-vdW-DF2 against r²SCAN+rVV10": {"on_each_member's_sign": {"agree": 5, "disagree": 0}, "on_each_pair's_order": {"agree": 10, "disagree": 0}, "mean_difference": -0.23, "mean_absolute_difference_as_percent_of_the_mean_size": 8.2, "mean_absolute_difference_in_changes_between_members_as_percent_of_their_mean_size": 14.3}, "RPBE-D3 against r²SCAN+rVV10": {"on_each_member's_sign": {"agree": 5, "disagree": 0}, "on_each_pair's_order": {"agree": 10, "disagree": 0}, "mean_difference": 0.05, "mean_absolute_difference_as_percent_of_the_mean_size": 4.8, "mean_absolute_difference_in_changes_between_members_as_percent_of_their_mean_size": 12.8}, "HSE06-D3 against r²SCAN+rVV10": {"on_each_member's_sign": {"agree": 4, "disagree": 0}, "on_each_pair's_order": {"agree": 6, "disagree": 0}, "mean_difference": 0.18, "mean_absolute_difference_as_percent_of_the_mean_size": 6.6, "mean_absolute_difference_in_changes_between_members_as_percent_of_their_mean_size": 5.2}, "ωB97M-V against r²SCAN+rVV10": {"on_each_member's_sign": {"agree": 4, "disagree": 0}, "on_each_pair's_order": {"agree": 6, "disagree": 0}, "mean_difference": 0.205, "mean_absolute_difference_as_percent_of_the_mean_size": 7.5, "mean_absolute_difference_in_changes_between_members_as_percent_of_their_mean_size": 5.2}}}]}